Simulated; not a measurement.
{"material": "R-3 ZnGeO₃(0001) on R-3c Al₂O₃(0001)", "family": "junctions of semiconductors and insulators", "design": {"substrate": "Al2O3", "film": "ZnGeO3", "fit": 1}, "method": "One abrupt interface between two stoichiometric slabs in vacuum, at 0 K, with the film strained to the substrate. Indices are on the axes of each space group's standard setting. Each crystal was relaxed beforehand in r²SCAN+rVV10 in VASP. The learned potential PET-MAD ranked its faces and endings, and with D3 chose the arrangement, and but for magnetic metals and some other magnets set the film's thinning and inner displacements and each slab's far face, which DFT holds as they are. r²SCAN+rVV10 in our DFT code (PAW, 480 eV, dipole correction) relaxed up to 6 Å on each side of the interface, and the same atoms of each slab alone, for up to three pairs of endings. The values are those of the pair with the highest work of separation less the cost of its two cuts, which is the potential's less what the bare slabs gain in DFT. Band edges are those of the unstrained bulk crystals in HSE06, plus any spin–orbit shift from r²SCAN in VASP, lined up by the atoms' potentials in each slab's middle, and followed to the interface along any field there.", "check_against_measurements": {"summary": "The valence offsets were compared with published measurements on 103 pairs, whatever face was measured, and the conduction offsets on 40, many of them derived from measured gaps. They were 0.91 and 0.93 eV off (root mean square). Half of the valence offsets were within 0.38 eV, but 19 missed by over 1 eV, and the worst by 3.9 eV. Sorted afterwards, those with a face that is said to be made neutral by a partly filled plane, or with a warning of a field, did no better than predicting no change, and those with a gap of over 6 eV were about 1.2 eV off. The work and the dipole are unchecked. About a fifth of the library was added after this comparison: most of its magnets, ordered alloys and semimetals, every crystal of over 24 atoms, and those with Pr, Nd or a noble gas.", "properties": {"valence offset": {"bar": "missed, with a mean error in a change of 0.92 eV, against a bar of 0.35 and 1.76 for predicting no change", "least_change_taken_as_resolved": "0.95 eV"}, "conduction offset": {"bar": "missed, with a mean error in a change of 0.70 eV, against a bar of 0.35 and 1.42 for predicting no change", "least_change_taken_as_resolved": "0.95 eV"}}}, "known_limit": "Our DFT code often warns that a k-mesh, which is shifted off Γ, lacks the crystal's symmetry. For 107 bulk crystals with that warning, the HSE06 gaps were within 0.1 eV of VASP's. Its effect on the slabs is untested.", "warnings": ["Nothing tests how far the two crystals would react in time, or whether this interface could be grown. Other faces, endings or oxygen contents can give very different values."], "substrate": {"formula": "Al2O3", "space_group": "R-3c", "lattice_lengths_A": [4.749, 4.749, 12.952], "face": "(0001)", "cells_in_the_ending": 1, "outer_planes_before_relaxing": "Al, O₃ at 0.8 Å, Al at 1.7 Å, Al at 2.2 Å", "on_the_relaxed_bare_face": "each element's outermost atom lies at a depth of 0.0 Å for Al and 0.2 Å for O", "hse06_gap_eV": 8.2, "r2scan_rvv10_gap_without_spin_orbit_coupling_eV": 7.18, "spin_orbit_coupling_included": false, "bare_ionisation_energy_eV": 7.6, "bare_electron_affinity_eV": -0.6}, "film": {"formula": "ZnGeO3", "space_group": "R-3", "lattice_lengths_A": [4.965, 4.965, 13.788], "face": "(0001)", "cells_in_the_ending": 1, "outer_planes_before_relaxing": "Zn, O₃ at 0.8 Å, Ge₂ at 1.8 Å, O₃ at 2.9 Å", "on_the_relaxed_bare_face": "each element's outermost atom lies at a depth of 0.0 Å for Zn, 0.4 Å for O and 1.4 Å for Ge", "note": "The lattice lengths are the unstrained crystal's, and the bare levels the strained film's.", "hse06_gap_eV": 4.46, "r2scan_rvv10_gap_without_spin_orbit_coupling_eV": 3.2, "spin_orbit_coupling_included": true, "bare_ionisation_energy_eV": 7.07, "bare_electron_affinity_eV": 2.6}, "fit": "1 cell of ZnGeO₃(0001) on 1 of Al₂O₃(0001), with [11-20] along [1-210], in 19.5 Å² and 80 atoms; the film is strained by −4.4% and −4.4% in the plane and +3.5% along its normal", "values": {"valence_offset_eV": -0.87, "conduction_offset_eV": -4.6, "work_of_separation_J_per_m2": 2.73, "shortest_distance_across_A": 2.09, "interface_dipole_eV": -1.4, "alignment": "staggered (type II), with the lower conduction edge in ZnGeO₃ and the higher valence edge in Al₂O₃"}, "standard_errors": {}, "definitions": {"valence_offset_eV": "The film's valence edge less the substrate's.", "conduction_offset_eV": "The film's conduction edge less the substrate's.", "work_of_separation_J_per_m2": "The energy to part the interface into two relaxed slabs, with the film still strained.", "shortest_distance_across_A": "The shortest distance between an atom of the substrate and one of the film.", "interface_dipole_eV": "How far joining raises the film's levels against the substrate's, from where a common vacuum level puts them."}, "search": ["the learned potential PET-MAD, with D3's dispersion, relaxed 32 placings, and has a work of separation of 2.78 J/m² for this one", "Al₂O₃ ends, before relaxing and in one cell of its face, in Al, O₃ at 0.8 Å, Al at 1.7 Å, Al at 2.2 Å", "ZnGeO₃ ends, before relaxing and in one cell of its face, in Zn, O₃ at 0.8 Å, Ge₂ at 1.8 Å, O₃ at 2.9 Å"], "other_endings": [], "bonding": "shortest distance across 2.09 Å (Zn–O, the film's atom first); contacts within 1.17 times their covalent radii and 0.7 Å of both atoms' shortest: Zn–O 15.4 per nm² at 2.09 Å, O–Al 15.4 per nm² at 2.15 Å, Zn–Al 5.1 per nm² at 2.71 Å", "structure": {"cell_A": [[4.749, 0.0, 0.0], [-2.375, 4.113, 0.0], [0.0, 0.0, 48.0]], "symbols": "Al O O O Al Al O O O Al Al O O O Al Al O O O Al Al O O O Al Al O O O Al Al O O O Al Al O O O Al Zn O O O Ge Ge O O O Zn Zn O O O Ge Ge O O O Zn Zn O O O Ge Ge O O O Zn Zn O O O Ge Ge O O O Zn", "substrate_atoms": 40, "positions_from_the_learned_potential_A": [[0.0, 2.74, 6.75], [0.8, 1.27, 6.94], [3.25, 0.06, 6.94], [3.07, 2.78, 6.94], [2.37, 1.37, 7.82], [2.37, 4.11, 8.09], [1.64, 0.09, 9.09], [3.85, 1.37, 9.09], [1.63, 2.65, 9.09], [0.0, 2.74, 9.96], [2.37, 1.37, 10.42], [0.73, 4.0, 11.26], [-1.45, 2.74, 11.26], [0.73, 1.48, 11.26], [2.37, 4.11, 12.1], [0.0, 2.74, 12.58], [1.65, 2.85, 13.42], [-0.92, 4.11, 13.42], [4.02, 1.26, 13.42], [2.37, 1.37, 14.26], [0.0, 0.0, 14.74], [3.1, 2.63, 15.58], [0.92, 1.37, 15.58], [3.1, 0.11, 15.58], [-0.0, 2.74, 16.42], [2.37, 1.37, 16.9], [-0.73, 1.48, 17.74], [1.45, 2.74, 17.74], [-0.73, 4.0, 17.74], [4.75, 0.0, 18.59], [-0.0, 2.74, 19.08], [0.74, 1.26, 19.9], [3.29, 0.01, 19.9], [3.09, 2.84, 19.9], [2.37, 1.37, 20.8], [0.0, 0.0, 21.21], [1.63, 0.06, 22.05], [3.88, 1.38, 22.05], [1.62, 2.67, 22.05], [0.0, 2.74, 22.83], [2.38, 1.38, 41.25], [-0.92, 3.95, 40.86], [-0.57, 1.35, 40.86], [1.5, 2.95, 40.86], [0.0, 2.75, 39.85], [0.0, 0.01, 39.7], [-1.47, 2.85, 38.69], [0.66, 1.42, 38.68], [0.83, 3.98, 38.68], [2.38, 1.38, 37.74], [0.0, 2.75, 37.0], [3.83, 1.27, 36.08], [1.74, 2.69, 36.08], [1.56, 0.17, 36.08], [0.0, 0.0, 35.14], [2.38, 1.38, 34.86], [3.3, 0.11, 33.92], [3.02, 2.8, 33.92], [0.82, 1.22, 33.92], [0.0, 2.75, 33.01], [0.0, 0.0, 32.24], [1.46, 2.64, 31.33], [-0.63, 4.06, 31.33], [-0.81, 1.54, 31.33], [2.38, 1.38, 30.38], [0.0, 2.75, 30.11], [0.92, 1.48, 29.16], [3.02, 0.06, 29.16], [3.2, 2.59, 29.16], [0.0, 0.0, 28.26], [2.38, 1.38, 27.52], [-0.92, 4.03, 26.57], [-0.65, 1.3, 26.57], [1.58, 2.9, 26.57], [0.0, 2.74, 25.68], [0.0, 0.0, 25.33], [-1.41, 2.86, 24.4], [0.61, 1.46, 24.4], [0.81, 3.91, 24.4], [2.38, 1.37, 23.51]], "relaxed_positions_A": [[0.0, 2.74, 6.75], [0.8, 1.27, 6.94], [3.25, 0.06, 6.94], [3.07, 2.78, 6.94], [2.37, 1.37, 7.82], [2.37, 4.11, 8.09], [1.64, 0.09, 9.09], [3.85, 1.37, 9.09], [1.63, 2.65, 9.09], [0.0, 2.74, 9.96], [2.37, 1.37, 10.42], [0.73, 4.0, 11.26], [-1.45, 2.74, 11.26], [0.73, 1.48, 11.26], [2.37, 4.11, 12.1], [0.0, 2.74, 12.58], [1.65, 2.85, 13.42], [-0.92, 4.11, 13.42], [4.02, 1.26, 13.42], [2.37, 1.37, 14.26], [0.0, 0.0, 14.74], [3.1, 2.63, 15.58], [0.92, 1.37, 15.58], [3.1, 0.11, 15.58], [0.0, 2.74, 16.42], [2.37, 1.37, 16.9], [-0.73, 1.48, 17.74], [1.45, 2.74, 17.74], [-0.73, 4.0, 17.74], [4.75, 0.0, 18.57], [0.0, 2.74, 19.06], [0.74, 1.26, 19.9], [3.29, 0.01, 19.9], [3.1, 2.84, 19.9], [2.38, 1.37, 20.79], [0.0, -0.0, 21.2], [1.62, 0.07, 22.06], [3.88, 1.37, 22.06], [1.62, 2.68, 22.06], [-0.0, 2.74, 22.8], [2.38, 1.38, 41.28], [-0.92, 3.95, 40.88], [-0.57, 1.35, 40.89], [1.5, 2.95, 40.88], [0.0, 2.75, 39.88], [0.0, 0.01, 39.73], [-1.48, 2.85, 38.71], [0.66, 1.42, 38.71], [0.83, 3.98, 38.71], [2.38, 1.38, 37.76], [0.0, 2.74, 37.03], [3.83, 1.27, 36.11], [1.74, 2.69, 36.11], [1.56, 0.16, 36.11], [0.0, 0.0, 35.16], [2.38, 1.37, 34.89], [3.3, 0.11, 33.94], [3.02, 2.8, 33.94], [0.82, 1.21, 33.94], [0.0, 2.74, 33.03], [0.0, 0.0, 32.26], [1.46, 2.64, 31.35], [-0.63, 4.06, 31.35], [-0.82, 1.54, 31.35], [2.38, 1.37, 30.4], [0.0, 2.74, 30.13], [0.92, 1.48, 29.19], [3.02, 0.06, 29.18], [3.19, 2.58, 29.19], [0.0, 0.0, 28.27], [2.38, 1.37, 27.52], [-0.92, 4.03, 26.59], [-0.65, 1.3, 26.59], [1.58, 2.9, 26.59], [0.0, 2.74, 25.69], [0.0, 0.0, 25.34], [-1.41, 2.85, 24.43], [0.61, 1.46, 24.42], [0.8, 3.91, 24.43], [2.38, 1.37, 23.5]], "largest_force_eV_per_A": 0.058}, "run_times": ["structure search with the learned potential PET-MAD and D3 (80 atoms): 179 s on 16 vCPUs (AMD EPYC).", "r²SCAN+rVV10 potentials and edges of a bulk crystal in our DFT code, 2 runs (10 atoms): 5 to 8 s each on 16 vCPUs (AMD EPYC).", "HSE06 band edges of a bulk crystal in our DFT code, 2 runs (10 atoms): 20 to 26 s each on 16 vCPUs (Intel Xeon).", "r²SCAN+rVV10 relaxation of a slab in our DFT code, 3 runs (40 to 80 atoms): 20 to 173 s each on 16 vCPUs (AMD EPYC, Intel Xeon).", "r²SCAN+rVV10 single point of a slab in our DFT code, 3 runs (40 to 80 atoms): 17 to 60 s each on 16 vCPUs (AMD EPYC)."]}